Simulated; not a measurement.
{"material": "Amm2 BaTiO₃(100) on Pnma BiCuS₂(001)", "family": "junctions of semiconductors and insulators", "design": {"substrate": "BiCuS2", "film": "BaTiO3 Amm2", "fit": 1}, "method": "One abrupt interface between two stoichiometric slabs in vacuum, at 0 K, with the film strained to the substrate. Indices are on the axes of each space group's standard setting. Each crystal was relaxed beforehand in r²SCAN+rVV10 in VASP. The learned potential PET-MAD ranked its faces and endings, and with D3 chose the arrangement, and but for magnetic metals and some other magnets set the film's thinning and inner displacements and each slab's far face, which DFT holds as they are. r²SCAN+rVV10 in our DFT code (PAW, 480 eV, dipole correction) relaxed up to 6 Å on each side of the interface, and the same atoms of each slab alone, for up to three pairs of endings. The values are those of the pair with the highest work of separation less the cost of its two cuts, which is the potential's less what the bare slabs gain in DFT. Band edges are those of the unstrained bulk crystals in HSE06, plus any spin–orbit shift, lined up by the atoms' potentials in each slab's middle, and followed to the interface along any field there. The spin–orbit shifts of BiCuS₂ are HSE06's own, on that build. They're how far the whole zone's edges move, against the mean potential, when the coupling is turned on. The spin–orbit shifts of BaTiO₃ are from r²SCAN in VASP.", "check_against_measurements": {"summary": "The valence offsets were compared with published measurements on 103 pairs, whatever face was measured, and the conduction offsets on 40, many of them derived from measured gaps. They were 0.91 and 0.93 eV off (root mean square). Half of the valence offsets were within 0.38 eV, but 19 missed by over 1 eV, and the worst by 3.9 eV. Sorted afterwards, those with a face that is said to be made neutral by a partly filled plane, or with a warning of a field, did no better than predicting no change, and those with a gap of over 6 eV were about 1.2 eV off. The work and the dipole are unchecked. About a fifth of the library was added after this comparison: most of its magnets, ordered alloys and semimetals, every crystal of over 24 atoms, and those with Pr, Nd or a noble gas.", "properties": {"valence offset": {"bar": "missed, with a mean error in a change of 0.92 eV, against a bar of 0.35 and 1.76 for predicting no change", "least_change_taken_as_resolved": "0.95 eV"}, "conduction offset": {"bar": "missed, with a mean error in a change of 0.70 eV, against a bar of 0.35 and 1.42 for predicting no change", "least_change_taken_as_resolved": "0.95 eV"}}}, "warnings": ["Nothing tests how far the two crystals would react in time, or whether this interface could be grown. Other faces, endings or oxygen contents can give very different values."], "caution": "Some of these results are doubtful; see the notes after them.", "substrate": {"formula": "BiCuS2", "space_group": "Pnma", "lattice_lengths_A": [6.179, 3.892, 14.384], "face": "(001)", "cells_in_the_ending": 1, "outer_planes_before_relaxing": "CuS, S at 1.2 Å, Bi at 1.7 Å", "on_the_relaxed_bare_face": "each element's outermost atom lies at a depth of 0.0 Å for S, 0.7 Å for Cu and 1.7 Å for Bi", "hse06_gap_eV": 1.08, "r2scan_rvv10_gap_without_spin_orbit_coupling_eV": 0.73, "spin_orbit_coupling_included": true, "bare_ionisation_energy_eV": 6.01, "bare_electron_affinity_eV": 4.93}, "film": {"formula": "BaTiO3", "space_group": "Amm2", "lattice_lengths_A": [3.972, 5.668, 5.683], "face": "(100)", "cells_in_the_ending": 1, "outer_planes_before_relaxing": "BaO, TiO₂ at 2.0 Å", "on_the_relaxed_bare_face": "each element's outermost atom lies at a depth of 0.0 Å for O, 0.0 Å for Ba and 1.9 Å for Ti", "note": "The lattice lengths are the unstrained crystal's, and the bare levels the strained film's.", "hse06_gap_eV": 3.52, "r2scan_rvv10_gap_without_spin_orbit_coupling_eV": 2.44, "spin_orbit_coupling_included": true, "bare_ionisation_energy_eV": 4.0, "bare_electron_affinity_eV": 0.48}, "fit": "3 cells of BaTiO₃(100) on 2 of BiCuS₂(001), with [011] along [010], in 48.1 Å² and 139 atoms; the film is strained by +2.6% and −3.0% in the plane and +0.6% along its normal", "values": {"valence_offset_eV": -0.19, "conduction_offset_eV": 2.25, "work_of_separation_J_per_m2": 0.59, "shortest_distance_across_A": 1.93, "interface_dipole_eV": -2.2, "alignment": "straddling (type I), with the lower conduction edge in BiCuS₂ and the higher valence edge in BiCuS₂"}, "standard_errors": {}, "definitions": {"valence_offset_eV": "The film's valence edge less the substrate's.", "conduction_offset_eV": "The film's conduction edge less the substrate's.", "work_of_separation_J_per_m2": "The energy to part the interface into two relaxed slabs, with the film still strained.", "shortest_distance_across_A": "The shortest distance between an atom of the substrate and one of the film.", "interface_dipole_eV": "How far joining raises the film's levels against the substrate's, from where a common vacuum level puts them."}, "search": ["the learned potential PET-MAD, with D3's dispersion, relaxed 32 placings of 2 pairs of endings, and has a work of separation of 0.75 J/m² for this one", "BiCuS₂ ends, before relaxing and in one cell of its face, in CuS, S at 1.2 Å, Bi at 1.7 Å", "BaTiO₃ ends, before relaxing and in one cell of its face, in BaO, TiO₂ at 2.0 Å"], "other_endings": ["in the same DFT with BaTiO₃ ending in TiO₂, BaO at 2.0 Å, which ranks 0.03 J/m² behind: valence offset −1.57 eV, conduction offset +0.87 eV, dipole +0.04 eV and work of separation 0.57 J/m², with a bare ionisation energy of 7.62 eV for BaTiO₃ and O–Cu nearest across (its joined cell's furthest atom, of Cu, moved 0.48 Å)"], "bonding": "shortest distance across 1.93 Å (O–Cu, the film's atom first); contacts within 1.17 times their covalent radii and 0.7 Å of both atoms' shortest: O–Cu 2.1 per nm² at 1.93 Å, Ba–S 6.2 per nm² at 3.38–3.55 Å, Ba–Cu 4.2 per nm² at 3.78 Å", "structure": {"cell_A": [[3.892, 0.0, 0.0], [0.0, 12.357, 0.0], [0.0, 0.0, 60.48]], "symbols": "S Cu S Bi Bi S Cu S S Cu S Bi Bi S Cu S S Cu S Bi Bi S Cu S S Cu S Bi Bi S Cu S S Cu S Bi Bi S Cu S S Cu S Bi Bi S Cu S S Cu S Bi Bi S Cu S S Cu S Bi Bi S Cu S Ti O O Ba O Ti O O Ba O Ti O O Ba O Ti O O Ba O Ti O O Ba O Ti O O Ba O Ti O O Ba O Ti O O Ba O Ti O O Ba O Ti O O Ba O Ti O O Ba O Ti O O Ba O Ti O O Ba O Ti O O Ba O Ti O O Ba O", "substrate_atoms": 64, "positions_from_the_learned_potential_A": [[2.92, 5.33, 6.55], [2.92, 1.26, 7.25], [0.98, 2.24, 7.73], [0.97, 4.76, 8.25], [2.92, 1.47, 10.23], [2.92, 3.98, 10.7], [0.97, 4.66, 11.77], [0.97, 0.75, 11.88], [0.97, 3.84, 13.9], [0.97, 1.57, 14.01], [2.92, 0.85, 15.06], [2.92, 4.52, 15.6], [0.97, 1.66, 17.37], [0.97, 5.32, 17.91], [2.92, 4.61, 18.96], [2.92, 2.34, 19.07], [2.92, 5.42, 21.09], [2.92, 1.52, 21.2], [0.97, 2.24, 22.25], [0.97, 4.75, 22.79], [2.92, 1.43, 24.57], [2.92, 3.94, 25.1], [0.97, 4.66, 26.15], [0.97, 0.75, 26.26], [0.97, 3.84, 28.28], [0.97, 1.57, 28.4], [2.92, 0.87, 29.44], [2.92, 4.52, 30.0], [0.97, 1.81, 31.66], [0.97, 5.43, 32.63], [2.91, 4.82, 33.82], [2.92, 2.55, 33.28], [2.92, 11.51, 6.55], [2.92, 7.44, 7.25], [0.98, 8.42, 7.73], [0.97, 10.94, 8.25], [2.92, 7.65, 10.23], [2.92, 10.16, 10.7], [0.97, 10.84, 11.77], [0.97, 6.93, 11.88], [0.97, 10.02, 13.9], [0.97, 7.75, 14.01], [2.92, 7.03, 15.06], [2.92, 10.7, 15.6], [0.97, 7.84, 17.37], [0.97, 11.5, 17.91], [2.92, 10.79, 18.96], [2.92, 8.51, 19.07], [2.92, 11.6, 21.09], [2.92, 7.7, 21.2], [0.97, 8.41, 22.25], [0.97, 10.93, 22.79], [2.92, 7.61, 24.57], [2.92, 10.12, 25.1], [0.97, 10.84, 26.15], [0.97, 6.93, 26.26], [0.97, 10.02, 28.28], [0.97, 7.75, 28.4], [2.92, 7.02, 29.42], [2.92, 10.72, 29.92], [0.97, 7.81, 31.67], [0.96, 11.71, 32.55], [2.91, 10.69, 32.77], [2.92, 8.56, 33.34], [2.94, 4.82, 53.76], [2.91, 3.06, 53.85], [0.96, 5.05, 53.93], [0.98, 2.84, 51.96], [2.92, 4.98, 51.88], [2.93, 4.82, 49.87], [2.92, 3.0, 49.89], [0.97, 5.01, 49.89], [0.98, 2.83, 47.9], [2.92, 4.97, 47.9], [2.95, 4.81, 45.9], [2.92, 3.0, 45.91], [0.96, 5.0, 45.91], [0.98, 2.83, 43.91], [2.92, 4.97, 43.91], [2.95, 4.81, 41.91], [2.92, 3.0, 41.91], [0.96, 5.0, 41.91], [0.98, 2.84, 39.9], [2.92, 4.97, 39.91], [2.92, 4.86, 37.81], [2.92, 3.02, 37.84], [0.97, 5.01, 37.82], [0.98, 2.73, 35.95], [2.92, 5.0, 35.83], [2.94, 8.94, 53.76], [2.91, 7.18, 53.85], [0.96, 9.17, 53.93], [0.98, 6.96, 51.96], [2.92, 9.1, 51.88], [2.93, 8.93, 49.87], [2.92, 7.12, 49.89], [0.97, 9.13, 49.89], [0.98, 6.95, 47.9], [2.92, 9.09, 47.9], [2.95, 8.93, 45.9], [2.92, 7.12, 45.91], [0.96, 9.12, 45.91], [0.98, 6.95, 43.91], [2.92, 9.09, 43.91], [2.95, 8.93, 41.91], [2.92, 7.12, 41.91], [0.96, 9.12, 41.91], [0.98, 6.94, 39.9], [2.92, 9.08, 39.98], [2.92, 8.94, 37.9], [2.92, 7.06, 37.86], [0.97, 9.08, 37.99], [0.97, 7.01, 35.88], [2.92, 9.18, 36.09], [2.94, 0.71, 53.76], [2.91, 11.3, 53.85], [0.96, 0.93, 53.93], [0.98, 11.08, 51.96], [2.92, 0.86, 51.88], [2.93, 0.7, 49.87], [2.92, 11.24, 49.89], [0.97, 0.89, 49.89], [0.98, 11.07, 47.9], [2.92, 0.86, 47.9], [2.95, 0.7, 45.9], [2.92, 11.24, 45.91], [0.96, 0.88, 45.91], [0.98, 11.07, 43.91], [2.92, 0.86, 43.91], [2.95, 0.7, 41.91], [2.92, 11.24, 41.91], [0.96, 0.88, 41.91], [0.98, 11.06, 39.94], [2.92, 0.88, 39.98], [2.92, 0.66, 37.9], [2.92, 11.18, 37.98], [0.97, 0.87, 37.98], [0.97, 11.05, 35.96], [2.92, 0.78, 36.07]], "relaxed_positions_A": [[2.92, 5.33, 6.55], [2.92, 1.26, 7.25], [0.98, 2.24, 7.73], [0.97, 4.76, 8.25], [2.92, 1.47, 10.23], [2.92, 3.98, 10.7], [0.97, 4.66, 11.77], [0.97, 0.75, 11.88], [0.97, 3.84, 13.9], [0.97, 1.57, 14.01], [2.92, 0.85, 15.06], [2.92, 4.52, 15.6], [0.97, 1.66, 17.37], [0.97, 5.32, 17.91], [2.92, 4.61, 18.96], [2.92, 2.34, 19.07], [2.92, 5.42, 21.09], [2.92, 1.52, 21.2], [0.97, 2.24, 22.25], [0.97, 4.75, 22.79], [2.92, 1.43, 24.57], [2.92, 3.94, 25.1], [0.97, 4.66, 26.15], [0.97, 0.75, 26.26], [0.97, 3.84, 28.28], [0.97, 1.57, 28.4], [2.92, 0.84, 29.42], [2.92, 4.53, 30.02], [0.97, 1.74, 31.7], [0.97, 5.36, 32.51], [2.92, 4.8, 33.87], [2.92, 2.54, 33.28], [2.92, 11.51, 6.55], [2.92, 7.44, 7.25], [0.98, 8.42, 7.73], [0.97, 10.94, 8.25], [2.92, 7.65, 10.23], [2.92, 10.16, 10.7], [0.97, 10.84, 11.77], [0.97, 6.93, 11.88], [0.97, 10.02, 13.9], [0.97, 7.75, 14.01], [2.92, 7.03, 15.06], [2.92, 10.7, 15.6], [0.97, 7.84, 17.37], [0.97, 11.5, 17.91], [2.92, 10.79, 18.96], [2.92, 8.51, 19.07], [2.92, 11.6, 21.09], [2.92, 7.7, 21.2], [0.97, 8.41, 22.25], [0.97, 10.93, 22.79], [2.92, 7.61, 24.57], [2.92, 10.12, 25.1], [0.97, 10.84, 26.15], [0.97, 6.93, 26.26], [0.97, 10.02, 28.28], [0.97, 7.75, 28.4], [2.92, 7.01, 29.39], [2.92, 10.7, 29.94], [0.97, 7.78, 31.68], [0.97, 11.62, 32.52], [2.92, 10.61, 32.82], [2.92, 8.46, 33.36], [2.93, 4.84, 53.81], [2.91, 3.08, 53.89], [0.96, 5.07, 53.97], [0.98, 2.86, 52.01], [2.92, 5.0, 51.93], [2.93, 4.83, 49.91], [2.92, 3.02, 49.93], [0.97, 5.03, 49.94], [0.98, 2.85, 47.95], [2.91, 4.99, 47.95], [2.95, 4.83, 45.95], [2.92, 3.01, 45.95], [0.96, 5.02, 45.95], [0.98, 2.85, 43.95], [2.91, 4.99, 43.95], [2.95, 4.83, 41.95], [2.92, 3.01, 41.95], [0.96, 5.02, 41.95], [0.98, 2.83, 39.95], [2.92, 4.98, 39.89], [2.92, 4.89, 37.94], [2.92, 3.04, 37.89], [0.97, 5.02, 37.84], [0.97, 2.78, 36.03], [2.92, 5.02, 35.79], [2.93, 8.96, 53.81], [2.91, 7.2, 53.89], [0.96, 9.19, 53.97], [0.98, 6.98, 52.01], [2.92, 9.12, 51.93], [2.93, 8.95, 49.91], [2.92, 7.14, 49.93], [0.97, 9.15, 49.94], [0.98, 6.97, 47.95], [2.91, 9.11, 47.95], [2.95, 8.95, 45.95], [2.92, 7.13, 45.95], [0.96, 9.14, 45.95], [0.98, 6.97, 43.95], [2.91, 9.11, 43.95], [2.95, 8.95, 41.95], [2.92, 7.13, 41.95], [0.96, 9.14, 41.95], [0.98, 7.0, 39.95], [2.91, 9.09, 40.0], [2.92, 8.97, 37.93], [2.92, 7.07, 37.89], [0.97, 9.1, 38.0], [0.97, 7.0, 35.95], [2.92, 9.2, 36.1], [2.93, 0.72, 53.81], [2.91, 11.32, 53.89], [0.96, 0.95, 53.97], [0.98, 11.09, 52.01], [2.92, 0.88, 51.93], [2.93, 0.71, 49.91], [2.92, 11.26, 49.93], [0.97, 0.91, 49.94], [0.98, 11.08, 47.95], [2.91, 0.87, 47.95], [2.95, 0.71, 45.95], [2.92, 11.25, 45.95], [0.96, 0.9, 45.95], [0.98, 11.08, 43.95], [2.91, 0.87, 43.95], [2.95, 0.71, 41.95], [2.92, 11.25, 41.95], [0.96, 0.9, 41.95], [0.98, 11.08, 39.99], [2.91, 0.9, 40.0], [2.92, 0.69, 37.95], [2.92, 11.19, 38.0], [0.97, 0.88, 38.01], [0.97, 11.09, 36.03], [2.92, 0.81, 36.1]], "largest_force_eV_per_A": 0.038}, "notes_on_the_results": {"warnings": ["Alone, the slab of BaTiO₃ carries a field, by which its bare levels were moved 0.26 eV.", "The comparison with measurements had no search of the whole zone, and took every spin–orbit shift from r²SCAN, so it doesn't test how the edges of BiCuS₂ are found here."]}, "run_times": ["structure search with the learned potential PET-MAD and D3 (139 atoms): 353 s on 16 vCPUs (AMD EPYC).", "r²SCAN+rVV10 potentials and edges of a bulk crystal in our DFT code, 2 runs (5 to 16 atoms): 9 to 17 s each on 16 vCPUs (AMD EPYC, Intel Xeon).", "HSE06 band edges of a bulk crystal in our DFT code (16 atoms): 8 s on 60 vCPUs (AMD EPYC).", "HSE06 band edges of a bulk crystal in our DFT code (5 atoms): 19 s on 16 vCPUs (Intel Xeon).", "r²SCAN+rVV10 relaxation of a slab in our DFT code, 5 runs (64 to 139 atoms): 70 to 1,071 s each on 16 vCPUs (Intel Xeon).", "r²SCAN+rVV10 single point of a slab in our DFT code, 5 runs (64 to 139 atoms): 31 to 321 s each on 16 vCPUs (AMD EPYC, Intel Xeon).", "HSE06 band edges of BiCuS₂, at listed points and over the zone, in our DFT code (16 atoms): 25 s on 16 vCPUs (AMD EPYC).", "HSE06 band edges of BiCuS₂ over the zone, without and with spin–orbit coupling, each started from r²SCAN, in our DFT code (16 atoms): 782 s on 16 vCPUs (Intel Xeon).", "HSE06 band edges of BaTiO₃, at listed points and over the zone, in our DFT code (5 atoms): 12 s on 16 vCPUs (Intel Xeon)."]}